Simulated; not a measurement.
{"material": "Fm-3m Li₂S(111) on Fm-3m Rb₂PtCl₆(111)", "family": "junctions of semiconductors and insulators", "design": {"substrate": "Rb2PtCl6", "film": "Li2S", "fit": 1}, "method": "One abrupt interface between two stoichiometric slabs in vacuum, at 0 K, with the film strained to the substrate. Indices are on the axes of each space group's standard setting. Each crystal was relaxed beforehand in r²SCAN+rVV10 in VASP. The learned potential PET-MAD ranked its faces and endings, and with D3 chose the arrangement, and but for magnetic metals and some other magnets set the film's thinning and inner displacements and each slab's far face, which DFT holds as they are. r²SCAN+rVV10 in our DFT code (PAW, 480 eV, dipole correction) relaxed up to 6 Å on each side of the interface, and the same atoms of each slab alone, for up to three pairs of endings. The values are those of the pair with the highest work of separation less the cost of its two cuts, which is the potential's less what the bare slabs gain in DFT. Band edges are those of the unstrained bulk crystals in HSE06, plus any spin–orbit shift from r²SCAN in VASP, lined up by the atoms' potentials in each slab's middle, and followed to the interface along any field there.", "check_against_measurements": {"summary": "The valence offsets were compared with published measurements on 103 pairs, whatever face was measured, and the conduction offsets on 40, many of them derived from measured gaps. They were 0.91 and 0.93 eV off (root mean square). Half of the valence offsets were within 0.38 eV, but 19 missed by over 1 eV, and the worst by 3.9 eV. Sorted afterwards, those with a face that is said to be made neutral by a partly filled plane, or with a warning of a field, did no better than predicting no change, and those with a gap of over 6 eV were about 1.2 eV off. The work and the dipole are unchecked. About a fifth of the library was added after this comparison: most of its magnets, ordered alloys and semimetals, every crystal of over 24 atoms, and those with Pr, Nd or a noble gas.", "properties": {"valence offset": {"bar": "missed, with a mean error in a change of 0.92 eV, against a bar of 0.35 and 1.76 for predicting no change", "least_change_taken_as_resolved": "0.95 eV"}, "conduction offset": {"bar": "missed, with a mean error in a change of 0.70 eV, against a bar of 0.35 and 1.42 for predicting no change", "least_change_taken_as_resolved": "0.95 eV"}}}, "known_limit": "Our DFT code often warns that a k-mesh, which is shifted off Γ, lacks the crystal's symmetry. For 107 bulk crystals with that warning, the HSE06 gaps were within 0.1 eV of VASP's. Its effect on the slabs is untested.", "warnings": ["Nothing tests how far the two crystals would react in time, or whether this interface could be grown. Other faces, endings or oxygen contents can give very different values."], "substrate": {"formula": "Rb2PtCl6", "space_group": "Fm-3m", "lattice_lengths_A": [9.836, 9.836, 9.836], "face": "(111)", "cells_in_the_ending": 1, "outer_planes_before_relaxing": "RbCl₃, Pt at 1.4 Å, RbCl₃ at 2.8 Å", "on_the_relaxed_bare_face": "each element's outermost atom lies at a depth of 0.0 Å for Cl, 0.1 Å for Rb and 1.3 Å for Pt", "hse06_gap_eV": 3.02, "r2scan_rvv10_gap_without_spin_orbit_coupling_eV": 2.03, "spin_orbit_coupling_included": true, "bare_ionisation_energy_eV": 7.38, "bare_electron_affinity_eV": 4.36}, "film": {"formula": "Li2S", "space_group": "Fm-3m", "lattice_lengths_A": [5.66, 5.66, 5.66], "face": "(111)", "cells_in_the_ending": 1, "outer_planes_before_relaxing": "Li, S at 0.8 Å, Li at 1.6 Å", "on_the_relaxed_bare_face": "each element's outermost atom lies at a depth of 0.0 Å for Li and 0.7 Å for S", "note": "The lattice lengths are the unstrained crystal's, and the bare levels the strained film's.", "hse06_gap_eV": 4.32, "r2scan_rvv10_gap_without_spin_orbit_coupling_eV": 3.8, "spin_orbit_coupling_included": false, "bare_ionisation_energy_eV": 5.19, "bare_electron_affinity_eV": 0.86}, "fit": "3 cells of Li₂S(111) on 1 of Rb₂PtCl₆(111), with [11-2] along [10-1], in 41.9 Å² and 90 atoms; the film is strained by +0.3% and +0.3% in the plane and −0.1% along its normal", "values": {"valence_offset_eV": 2.06, "conduction_offset_eV": 3.36, "work_of_separation_J_per_m2": 0.36, "shortest_distance_across_A": 2.6, "interface_dipole_eV": -0.14, "alignment": "staggered (type II), with the lower conduction edge in Rb₂PtCl₆ and the higher valence edge in Li₂S"}, "standard_errors": {}, "definitions": {"valence_offset_eV": "The film's valence edge less the substrate's.", "conduction_offset_eV": "The film's conduction edge less the substrate's.", "work_of_separation_J_per_m2": "The energy to part the interface into two relaxed slabs, with the film still strained.", "shortest_distance_across_A": "The shortest distance between an atom of the substrate and one of the film.", "interface_dipole_eV": "How far joining raises the film's levels against the substrate's, from where a common vacuum level puts them."}, "search": ["the learned potential PET-MAD, with D3's dispersion, relaxed 32 placings, and has a work of separation of 0.61 J/m² for this one", "Rb₂PtCl₆ ends, before relaxing and in one cell of its face, in RbCl₃, Pt at 1.4 Å, RbCl₃ at 2.8 Å", "Li₂S ends, before relaxing and in one cell of its face, in Li, S at 0.8 Å, Li at 1.6 Å"], "other_endings": [], "bonding": "shortest distance across 2.60 Å (Li–Cl, the film's atom first); contacts within 1.17 times their covalent radii and 0.7 Å of both atoms' shortest: Li–Cl 7.2 per nm² at 2.60 Å, S–Rb 2.4 per nm² at 3.31 Å", "structure": {"cell_A": [[6.955, 0.0, 0.0], [-3.477, 6.023, 0.0], [0.0, 0.0, 53.76]], "symbols": "Rb Cl Cl Cl Pt Cl Cl Cl Rb Rb Cl Cl Cl Pt Cl Cl Cl Rb Rb Cl Cl Cl Pt Cl Cl Cl Rb Rb Cl Cl Cl Pt Cl Cl Cl Rb Li S Li Li S Li Li S Li Li S Li Li S Li Li S Li Li S Li Li S Li Li S Li Li S Li Li S Li Li S Li Li S Li Li S Li Li S Li Li S Li Li S Li Li S Li", "substrate_atoms": 36, "positions_from_the_learned_potential_A": [[0.01, 4.01, 7.0], [5.3, 0.96, 6.9], [3.48, 4.11, 6.9], [1.66, 0.96, 6.9], [0.0, 0.0, 8.24], [-1.83, 5.08, 9.61], [0.0, 1.9, 9.61], [1.84, 5.07, 9.61], [3.48, 2.01, 9.71], [0.0, 0.0, 12.55], [1.83, 2.96, 12.62], [3.48, 0.1, 12.62], [5.13, 2.96, 12.62], [3.48, 2.01, 13.97], [5.13, 1.06, 15.32], [3.48, 3.91, 15.32], [1.83, 1.06, 15.32], [-0.0, 4.02, 15.39], [3.48, 2.01, 18.23], [-1.65, 4.97, 18.3], [0.0, 2.11, 18.3], [1.65, 4.97, 18.3], [-0.0, 4.02, 19.65], [1.65, 3.06, 21.0], [-0.0, 5.92, 21.0], [-1.65, 3.06, 21.0], [0.0, 0.0, 21.07], [-0.01, 4.01, 23.81], [5.33, 0.97, 24.05], [3.42, 4.15, 24.05], [1.63, 0.91, 24.05], [6.94, 0.0, 25.44], [-1.83, 5.02, 26.79], [0.02, 1.95, 26.78], [1.75, 5.09, 26.78], [3.46, 2.01, 26.48], [-0.04, 4.03, 46.86], [1.12, 2.02, 46.21], [2.28, 0.01, 45.37], [1.12, 2.02, 43.75], [2.28, 0.01, 42.93], [-0.04, 4.03, 42.13], [2.28, 0.01, 40.5], [-0.04, 4.03, 39.68], [1.12, 2.02, 38.86], [-0.04, 4.03, 37.23], [1.12, 2.02, 36.41], [2.28, 0.01, 35.6], [1.12, 2.02, 33.96], [2.3, 0.02, 33.19], [-0.03, 4.02, 32.33], [2.3, 0.03, 30.68], [3.45, 2.01, 29.81], [1.0, 1.97, 29.08], [6.92, 0.01, 46.86], [4.6, 4.03, 46.21], [5.76, 2.02, 45.37], [4.6, 4.03, 43.75], [5.76, 2.02, 42.93], [6.92, 0.01, 42.13], [5.76, 2.02, 40.5], [6.92, 0.01, 39.68], [4.6, 4.03, 38.86], [6.92, 0.01, 37.23], [4.6, 4.03, 36.41], [5.76, 2.02, 35.6], [4.6, 4.03, 33.96], [5.75, 2.02, 33.19], [6.92, 0.01, 32.37], [5.74, 2.02, 30.68], [-0.03, 4.02, 29.94], [-2.32, 4.16, 29.08], [3.44, 2.02, 46.86], [4.6, 0.01, 46.21], [2.28, 4.03, 45.37], [4.6, 0.01, 43.75], [2.28, 4.03, 42.93], [3.44, 2.02, 42.13], [2.28, 4.03, 40.5], [3.44, 2.02, 39.68], [4.6, 0.01, 38.86], [3.44, 2.02, 37.23], [4.6, 0.01, 36.41], [2.28, 4.03, 35.6], [4.6, 0.01, 33.96], [2.28, 4.01, 33.19], [3.44, 2.02, 32.28], [2.29, 4.0, 30.68], [6.93, 0.01, 30.04], [1.24, 5.94, 29.08]], "relaxed_positions_A": [[0.01, 4.01, 7.0], [5.3, 0.96, 6.9], [3.48, 4.11, 6.9], [1.66, 0.96, 6.9], [0.0, 0.0, 8.24], [-1.83, 5.08, 9.61], [0.0, 1.9, 9.61], [1.84, 5.07, 9.61], [3.48, 2.01, 9.71], [0.0, 0.0, 12.55], [1.83, 2.96, 12.62], [3.48, 0.1, 12.62], [5.13, 2.96, 12.62], [3.48, 2.01, 13.97], [5.13, 1.06, 15.32], [3.48, 3.91, 15.32], [1.83, 1.06, 15.32], [0.0, 4.02, 15.39], [3.48, 2.01, 18.23], [-1.65, 4.97, 18.3], [0.0, 2.11, 18.3], [1.65, 4.97, 18.3], [0.0, 4.02, 19.65], [1.65, 3.06, 21.0], [0.0, 5.92, 21.0], [-1.65, 3.06, 21.0], [0.0, 0.0, 21.07], [-0.01, 4.02, 23.89], [5.32, 0.97, 23.99], [3.43, 4.14, 23.99], [1.64, 0.92, 23.99], [6.94, 0.0, 25.38], [-1.84, 5.03, 26.72], [0.01, 1.94, 26.72], [1.77, 5.09, 26.72], [3.46, 2.01, 26.46], [-0.03, 4.03, 46.88], [1.13, 2.02, 46.23], [2.29, 0.01, 45.39], [1.13, 2.02, 43.78], [2.29, 0.01, 42.95], [-0.03, 4.02, 42.15], [2.29, 0.01, 40.52], [-0.03, 4.02, 39.7], [1.13, 2.02, 38.89], [-0.03, 4.02, 37.25], [1.13, 2.02, 36.44], [2.29, 0.01, 35.62], [1.13, 2.02, 33.99], [2.3, 0.01, 33.17], [-0.03, 4.02, 32.35], [2.3, 0.03, 30.71], [3.45, 2.01, 29.77], [1.03, 1.95, 29.11], [6.92, 0.01, 46.88], [4.61, 4.03, 46.23], [5.77, 2.02, 45.39], [4.6, 4.02, 43.78], [5.77, 2.02, 42.95], [6.92, 0.01, 42.15], [5.77, 2.02, 40.52], [6.92, 0.01, 39.7], [4.61, 4.02, 38.89], [6.92, 0.01, 37.25], [4.61, 4.02, 36.44], [5.77, 2.02, 35.62], [4.61, 4.02, 33.99], [5.76, 2.03, 33.17], [6.92, 0.01, 32.38], [5.74, 2.02, 30.71], [-0.03, 4.02, 29.84], [-2.35, 4.15, 29.11], [3.44, 2.02, 46.88], [4.61, 0.01, 46.23], [2.29, 4.03, 45.39], [4.6, 0.01, 43.78], [2.29, 4.02, 42.95], [3.45, 2.02, 42.15], [2.29, 4.02, 40.52], [3.45, 2.02, 39.7], [4.61, 0.01, 38.89], [3.45, 2.02, 37.25], [4.61, 0.01, 36.44], [2.29, 4.02, 35.62], [4.61, 0.01, 33.99], [2.28, 4.01, 33.17], [3.45, 2.02, 32.32], [2.3, 4.0, 30.71], [6.93, 0.01, 30.01], [1.24, 5.97, 29.11]], "largest_force_eV_per_A": 0.009}, "run_times": ["structure search with the learned potential PET-MAD and D3 (90 atoms): 143 s on 16 vCPUs (AMD EPYC).", "r²SCAN+rVV10 potentials and edges of a bulk crystal in our DFT code, 2 runs (3 to 9 atoms): 6 to 17 s each on 16 vCPUs (AMD EPYC, Intel Xeon).", "HSE06 band edges of a bulk crystal in our DFT code, 2 runs (3 to 9 atoms): 5 to 9 s each on 16 vCPUs (AMD EPYC).", "r²SCAN+rVV10 relaxation of a slab in our DFT code, 3 runs (36 to 90 atoms): 22 to 314 s each on 16 vCPUs (AMD EPYC).", "r²SCAN+rVV10 single point of a slab in our DFT code, 3 runs (36 to 90 atoms): 16 to 117 s each on 16 vCPUs (AMD EPYC, Intel Xeon)."]}